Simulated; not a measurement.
{"formula": "EuZrI6", "space_group": "C2/c", "property": "magnetic ground state among collinear orders", "method": {"name": "r²SCAN+rVV10", "program": "dft", "known_error": "On compounds whose moments are Eu's in our tests, it told rightly whether a magnet has a net moment or is an antiferromagnet in 40 of 65, gave a net moment to 25 of the 51 antiferromagnets, and gave moments to all 6 that have no magnetic order. Its competing phases and elements may have used any of our builds. Put on one zero, their energies agreed within 0.13 meV per atom in nine of ten, but about one magnetic run in fifty ended in another state."}, "notes": ["The moments are spins alone, and a site's is that within a sphere whose radius is about 0.4 of its atom's shortest bond.", "The values with spin–orbit coupling rest on a further run, with no atom moved and the spins started along c. All the others leave it out.", "r²SCAN can make the volume of a compound of divalent Eu 5% too small.", "r²SCAN puts europium's filled 4f states too high, so the real gap may be much wider than r²SCAN's.", "The ground state's band edges weren't searched for again with spin–orbit coupling, so its gap with that may be too wide. The ground state's two gaps alone don't show whether spin–orbit coupling has inverted the bands.", "With spin–orbit coupling a gap in r²SCAN+rVV10 is usually too narrow, unless the bands are inverted, so it needn't be nearer the real one than the gap without."], "caution": "Some of these results are doubtful; see the notes after them.", "structure": {"cell": {"a": 7.545, "b": 12.975, "c": 13.973, "beta": 100.49}, "sites": [["Eu", "4e", 0, 0.0821, 0.25], ["Zr", "4e", 0, 0.4167, 0.25], ["I", "8f", 0.1212, 0.2653, 0.1251], ["I", "8f", 0.104, 0.4253, 0.627], ["I", "8f", 0.1511, 0.0894, 0.6237]], "relaxed_in": "r²SCAN+rVV10", "starting_structure": "a guess, made by putting other elements into another crystal's structure, and relaxing or resizing it with learned potentials"}, "values": {"magnetic_order": "ferromagnetic", "kind_of_order_is_decided_in_this_method": false, "net_moment_μB_per_formula_unit": 7.0, "magnetisation_T": 0.24, "site_moments_μB": {"Eu": 6.82, "Zr": 0.1}, "with_spin_orbit": {"sizes_of_spin_moments_μB": {"Eu": 6.78}, "net_spin_moment_μB_per_formula_unit": 6.98}, "without_it_on_the_same_k_points": {"sizes_of_spin_moments_μB": {"Eu": 6.82}, "net_spin_moment_μB_per_formula_unit": 7.0}, "list_of_orders": [{"order": "parallel spins", "energy_meV_per_magnetic_atom": 0}, {"order": "spins opposed in half of the Eu–Eu pairs at 7.30 Å and none at 7.50 Å", "energy_meV_per_magnetic_atom": 0.1}, {"order": "spins opposed in all of the Eu–Eu pairs at 7.30 Å and none at 7.50 Å", "energy_meV_per_magnetic_atom": 0.3}, {"order": "spins opposed in none of the Eu–Eu pairs at 7.30 Å and half at 7.50 Å", "energy_meV_per_magnetic_atom": 2.3}]}, "ground_state": {"method": "r²SCAN+rVV10", "program": "dft", "energy_above_hull_meV_per_atom": 1}, "notes_on_the_results": {"notes": ["By their coarse meshes of k-points, the list's energies can be several meV off.", "The magnetic order is undecided, since the lowest states are too close to rank with confidence. One of them has opposed spins and no net moment, and the values are for another.", "This is the lowest state found from 14 collinear starts. The list's distances and energies, per Eu, are from rougher runs with fewer k-points, on the structure relaxed from parallel spins. In the rougher runs, an opposed order at +2.3 meV per Eu has a gap in r²SCAN+rVV10 that is 0.06 eV wider than parallel spins'. The list leaves out further states, from +2.3 up."]}}